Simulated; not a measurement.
{"property": "migration barrier, by several methods", "host": "InGaAs2", "host_structure": "ordered zinc-blende", "defect": "interstitial S", "charge": 0, "unpaired_electrons": 0, "definition": "The highest point of the lowest path that was found on which the guest can travel without end in at least one direction, counted from the defect's lowest form (a form is a relaxed local minimum), at a fixed charge and spin. As for diffusion in equilibrium, the path needn't pass through that form, though a guest that starts there has to get out of it first. The guest may take a host atom's site while that atom stays beside it (within 3.3 Å for the lowest form, unless the path has a lower one, and about 4.7 Å on the way, or 0.3 Å more in the larger cell). It leaves out the energy to form the defect, and any trapping at others. That path is r²SCAN's, for travel within the (0 0 1) plane. A rough first look in r²SCAN tried the charges +2, 0 and −2, and set aside +2 and −2, for which it had no lowest form that held its carriers. This one was taken as the only one left. It needn't be the stable one at a given Fermi level.", "in_every_method": "The structures are r²SCAN's, in fixed supercells on the host's r²SCAN lattice, and the other methods' values are at those. A method shares the doubts of those that it builds on. There is no zero-point, thermal or spin–orbit term, and the two functionals have no added dispersion term. The values are for supercells with no spin polarisation, and a state with opposite moments on two parts of the defect can be lower.", "check_against_measurements": "The measured barriers were of guests and vacancies, mostly in silicon, all under 2.1 eV, and none of a halogen. RPA+ and CCSD(T) came no nearer than r²SCAN. The search can miss a lower form or path, which no later method would mend, and a measured barrier can include trapping or be along a harder direction.", "methods": [{"method": "r²SCAN", "program": "dft", "how": "Plane-wave PAW DFT, on the host's r²SCAN lattice, with the supercell fixed and all atoms free. Forms were relaxed from many starts and joined by climbing-image elastic bands, in r²SCAN at 420 eV, in 64 sites with 2×2×2 k-points. The search then went on from its low forms and hops in 144 sites with one mean-value k-point. In all it took 141 relaxations and 99 bands in r²SCAN. r²SCAN's barrier is from single points on the deciding structures, at 520 eV with 2×2×2 k-points. Those runs were made earlier, and aren't among the times below.", "known_error": "It missed 20 measured barriers in covalent semiconductors by 0.11 eV on average (at worst 0.75 too low).", "barrier_eV": 0.88}, {"method": "HSE06", "program": "dft", "how": "r²SCAN's value, plus the change from r²SCAN to HSE06 in self-consistent single points, in 64 sites at 520 eV with 2×2×2 k-points.", "known_error": "It missed 20 measured barriers in covalent semiconductors by 0.14 eV on average (at worst 0.76 too low).", "barrier_eV": 0.9}, {"method": "RPA+ on r²SCAN's orbitals", "program": "dft", "how": "r²SCAN's value, plus the change from r²SCAN to exact exchange with random-phase correlation and a local short-range correction, evaluated once on r²SCAN's orbitals. That is for the whole cell of 64 sites at 500 eV, without the cores' correlation, at the one k-point (½, ½, 0).", "known_error": "It missed 19 measured barriers in covalent semiconductors by 0.11 eV on average (at worst 0.78 too low). Another k-point moved its change by up to 0.24 eV in a test with a small gap, and by 0.03 or less in four others.", "barrier_eV": 0.89, "each_run_with_its_scf": ["34.4 minutes on 32 vCPUs, with 27 GiB", "36.4 minutes on 32 vCPUs, with 27 GiB"]}, {"method": "RPA+ on HSE06's orbitals", "program": "dft", "how": "HSE06's value, plus the change from HSE06 to exact exchange with random-phase correlation and a local short-range correction, evaluated once on HSE06's orbitals. That is for the whole cell of 64 sites at 500 eV, without the cores' correlation, at the one k-point (½, ½, 0).", "known_error": "It missed 20 measured barriers in covalent semiconductors by 0.11 eV on average (at worst 0.77 too low). Other k-points moved its change by up to 0.05 eV in five hops in Si and Ge.", "doubts": ["Some of these results are doubtful; see the notes after them."], "barrier_eV": 0.9, "each_run_with_its_scf": ["55.0 minutes on 60 vCPUs, with 49 GiB", "30.5 minutes on 60 vCPUs, with 48 GiB"], "notes_on_the_results": {"doubts": ["The program warned of gap_may_close, as given below."]}}, {"method": "CCSD(T) embedded in RPA+", "program": "dft", "how": "The value in RPA+ on HSE06's orbitals, plus the change when coupled cluster with singles, doubles and perturbative triples replaces it for 64 electrons on and around 1 S, 1 As, 2 Ga and 2 In, in the same cell and at the same k-point. It keeps about 8 to 11 virtual natural orbitals for each occupied one, with an MP2 correction for more. The rest of the crystal stays in RPA+.", "known_error": "It missed 20 measured barriers in covalent semiconductors by 0.11 eV on average (at worst 0.73 too low). A larger region or more virtual orbitals moved it by up to 0.03 eV in five simple closed-shell hops.", "doubts": ["Some of these results are doubtful; see the notes after them."], "barrier_eV": 0.88, "each_run_with_its_scf_and_rpa": ["69.6 minutes on 60 vCPUs, with 53 GiB", "154.7 minutes on 60 vCPUs, with 53 GiB"], "notes_on_the_results": {"doubts": ["The program warned of gap_may_close, as given below."]}}], "warnings_in_those_runs": {"gap_may_close": "In an SCF for embedding: The band gap may be spurious or overestimated because this calculation uses exact exchange with too few k-points.", "correlation_precision": "With these settings, the correlated method runs partly below double precision."}, "structures": {"about": "r²SCAN's places in the smaller cell, in Å, of the atoms near the change, at the minimum and then at the saddle, where like atoms are paired by nearness. The saddle needn't lie beside the minimum, so the arrows needn't show a single hop, and an atom's periodic image may be nearer to the guest than the place that is shown. A star marks CCSD(T)'s region.", "unit_cell_ang": [[4.153, 0.0, 0.0], [0.0, 4.153, 0.0], [0.0, 0.0, 5.924]], "supercell_ang": [[0.0, 0.0, 11.847], [8.305, 8.305, 5.924], [-8.305, 8.305, -5.924]], "atoms": ["S* 0.00 0.00 0.00 → -0.38 -0.09 0.02", "As* 0.03 -2.26 0.13 → 0.69 -1.98 -0.45", "Ga* 0.04 1.06 -1.95 → -0.08 1.11 -1.89", "Ga* 0.03 -3.68 -1.82 → -0.08 -3.78 -1.80", "In* -2.18 -1.61 1.42 → -2.12 -1.46 1.30", "In* 2.25 -1.62 1.41 → 2.36 -1.59 1.47", "As 0.03 3.01 -0.42 → 0.03 3.03 -0.37"]}, "run_times": ["r²SCAN single point, in the DFT code, 2 runs (65 atoms): 38 to 42 s each on 16 vCPUs (AMD EPYC).", "HSE06 single point, in the DFT code, 2 runs (65 atoms): 209 to 220 s each on 16 vCPUs (AMD EPYC).", "RPA+ single point on r²SCAN's orbitals, in the DFT code, 2 runs (65 atoms): 2,066 to 2,183 s each on 32 vCPUs (AMD EPYC).", "RPA+ single point on HSE06's orbitals, in the DFT code, with no result, 2 runs (65 atoms): 1,567 to 1,905 s each on 32 vCPUs (Intel Xeon).", "RPA+ single point on HSE06's orbitals, in the DFT code, 2 runs (65 atoms): 1,829 to 3,304 s each on 60 vCPUs (AMD EPYC, Intel Xeon).", "CCSD(T) within RPA+ single point on HSE06's orbitals, in the DFT code, with no result, 2 runs (65 atoms): 1,154 to 1,182 s each on 32 vCPUs (AMD EPYC).", "CCSD(T) within RPA+ single point on HSE06's orbitals, in the DFT code, 2 runs (65 atoms): 4,175 to 9,282 s each on 60 vCPUs (AMD EPYC, Intel Xeon)."]}